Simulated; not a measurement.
{"material": "Ibam SiSe₂(110) on I-42m Cu₂CdSnS₄(001)", "family": "junctions of semiconductors and insulators", "design": {"substrate": "Cu2CdSnS4", "film": "SiSe2", "fit": 1}, "method": "One abrupt interface between two stoichiometric slabs in vacuum, at 0 K, with the film strained to the substrate. Each crystal was relaxed beforehand in r²SCAN+rVV10 in VASP. The learned potential PET-MAD ranked its faces and endings, and with D3 chose the arrangement, and but for a ferromagnet set the film's thinning and inner displacements and each slab's far face, which DFT holds as they are. r²SCAN+rVV10 in our DFT code (PAW, 480 eV, dipole correction) relaxed up to 6 Å on each side of the interface, and the same atoms of each slab alone, for up to three pairs of endings. The values are those of the pair with the highest work of separation less what its two cuts cost in the potential. Band edges are those of the unstrained bulk crystals in HSE06, plus any spin–orbit shift from r²SCAN in VASP, lined up by the atoms' potentials in each slab's middle, and followed to the interface along any field there.", "check_against_measurements": {"summary": "The valence offsets were compared with published measurements on 103 pairs, whatever face was measured, and the conduction offsets on 40, many of them derived from measured gaps. They were 0.91 and 0.93 eV off (root mean square). Half of the valence offsets were within 0.38 eV, but 19 missed by over 1 eV, and the worst by 3.9 eV. Sorted afterwards, those with a face that is said to be made neutral by a partly filled plane, or with a warning of a field, did no better than predicting no change, and those with a gap of over 6 eV were about 1.2 eV off. The work and the dipole are unchecked. About a fifth of the library was added after this comparison: most of its magnets, ordered alloys and semimetals, every crystal of over 24 atoms, and those with Pr, Nd or a noble gas.", "properties": {"valence offset": {"bar": "missed, with a mean error in a change of 0.92 eV, against a bar of 0.35 and 1.76 for predicting no change", "least_change_taken_as_resolved": "0.95 eV"}, "conduction offset": {"bar": "missed, with a mean error in a change of 0.70 eV, against a bar of 0.35 and 1.42 for predicting no change", "least_change_taken_as_resolved": "0.95 eV"}}}, "warnings": ["Nothing tests whether the two crystals would react, or whether this interface could be grown. Other faces, endings or oxygen contents can give very different values."], "caution": "Some of these results are doubtful; see the notes after them.", "substrate": {"formula": "Cu2CdSnS4", "space_group": "I-42m", "lattice_lengths_A": [5.559, 5.559, 10.857], "face": "(001)", "cells_in_the_ending": 1, "outer_planes_before_relaxing": "Cu, S₂ at 1.2 Å, CdSn at 2.7 Å", "hse06_gap_eV": 1.07, "spin_orbit_coupling_included": true, "bare_ionisation_energy_eV": 5.59, "bare_electron_affinity_eV": 4.52}, "film": {"formula": "SiSe2", "space_group": "Ibam", "lattice_lengths_A": [6.008, 9.642, 5.851], "face": "(110)", "cells_in_the_ending": 1, "outer_planes_before_relaxing": "Se, Se at 1.3 Å, Si₂ at 1.7 Å, Se at 2.2 Å", "hse06_gap_eV": 2.66, "spin_orbit_coupling_included": true, "bare_ionisation_energy_eV": 6.09, "bare_electron_affinity_eV": 3.44}, "fit": "2 cells of SiSe₂(110) on 2 of Cu₂CdSnS₄(001), with [001] along [100], in 61.8 Å² and 128 atoms; the film is strained by −2.1% and −5.0% in the plane and +1.1% along its normal", "values": {"valence_offset_eV": -1.38, "conduction_offset_eV": 0.2, "work_of_separation_J_per_m2": 0.24, "shortest_distance_across_A": 2.74, "interface_dipole_eV": -0.88, "alignment": "straddling (type I), with the lower conduction edge in Cu₂CdSnS₄ and the higher valence edge in Cu₂CdSnS₄"}, "standard_errors": {}, "definitions": {"valence_offset_eV": "The film's valence edge less the substrate's.", "conduction_offset_eV": "The film's conduction edge less the substrate's.", "work_of_separation_J_per_m2": "The energy to part the interface into two relaxed slabs, with the film still strained.", "shortest_distance_across_A": "The shortest distance between an atom of the substrate and one of the film.", "interface_dipole_eV": "How far joining raises the film's levels against the substrate's, from where a common vacuum level puts them."}, "search": ["the learned potential PET-MAD, with D3's dispersion, relaxed 32 placings, and has a work of separation of 0.35 J/m² for this one", "Cu₂CdSnS₄ ends, before relaxing and in one cell of its face, in Cu, S₂ at 1.2 Å, CdSn at 2.7 Å", "SiSe₂ ends, before relaxing and in one cell of its face, in Se, Se at 1.3 Å, Si₂ at 1.7 Å, Se at 2.2 Å"], "other_endings": [], "bonding": "shortest distance across 2.74 Å (Se–Cu, the film's atom first); contacts within 1.17 times their covalent radii and 0.7 Å of both atoms' shortest: Se–Cu 3.2 per nm² at 2.74 Å", "structure": {"cell_A": [[5.559, 0.0, 0.0], [0.0, 11.118, 0.0], [0.0, 0.0, 60.48]], "symbols": "Cu S S Cd Sn S S Cu Cu S S Cd Sn S S Cu Cu S S Cd Sn S S Cu Cu S S Cd Sn S S Cu Cu S S Cd Sn S S Cu Cu S S Cd Sn S S Cu Cu S S Cd Sn S S Cu Cu S S Cd Sn S S Cu Cu S S Cd Sn S S Cu Cu S S Cd Sn S S Cu Se Se Si Si Se Se Se Se Si Si Se Se Se Se Si Si Se Se Se Se Si Si Se Se Se Se Si Si Se Se Se Se Si Si Se Se Se Se Si Si Se Se Se Se Si Si Se Se", "substrate_atoms": 80, "positions_from_the_learned_potential_A": [[0.0, 2.79, 7.01], [4.01, 1.35, 7.09], [1.57, 4.21, 7.09], [0.0, 5.56, 8.6], [2.78, 2.78, 8.63], [1.44, 1.43, 10.16], [4.13, 4.12, 10.15], [2.78, 5.55, 11.33], [0.0, 2.77, 11.33], [1.34, 4.22, 12.53], [4.22, 1.34, 12.53], [2.78, 2.78, 14.05], [5.56, 5.56, 14.05], [4.22, 4.22, 15.57], [1.34, 1.34, 15.57], [5.56, 2.78, 16.76], [2.78, 5.56, 16.76], [4.12, 1.44, 17.96], [1.44, 4.12, 17.96], [5.56, 5.56, 19.48], [2.78, 2.78, 19.48], [1.44, 1.44, 20.99], [4.12, 4.12, 20.99], [2.78, 5.56, 22.19], [5.56, 2.78, 22.19], [1.34, 4.22, 23.38], [4.22, 1.34, 23.38], [2.78, 2.78, 24.9], [5.56, 5.56, 24.9], [4.22, 4.22, 26.42], [1.34, 1.34, 26.42], [0.0, 2.78, 27.62], [2.78, 5.55, 27.64], [4.11, 1.46, 28.79], [1.43, 4.11, 28.8], [5.56, 0.0, 30.28], [2.77, 2.78, 30.34], [1.5, 1.34, 31.8], [4.01, 4.23, 31.81], [0.04, 2.85, 32.43], [0.0, 8.34, 7.01], [4.01, 6.9, 7.09], [1.57, 9.77, 7.09], [0.0, 11.12, 8.6], [2.78, 8.34, 8.63], [1.44, 6.99, 10.16], [4.13, 9.68, 10.15], [2.78, 11.11, 11.33], [0.0, 8.33, 11.33], [1.34, 9.78, 12.53], [4.22, 6.9, 12.53], [2.78, 8.34, 14.05], [5.56, 11.12, 14.05], [4.22, 9.78, 15.57], [1.34, 6.9, 15.57], [5.56, 8.34, 16.76], [2.78, 11.12, 16.76], [4.12, 7.0, 17.96], [1.44, 9.68, 17.96], [5.56, 11.12, 19.48], [2.78, 8.34, 19.48], [1.44, 7.0, 20.99], [4.12, 9.68, 20.99], [2.78, 11.12, 22.19], [5.56, 8.34, 22.19], [1.34, 9.78, 23.38], [4.22, 6.9, 23.38], [2.78, 8.34, 24.9], [5.56, 11.12, 24.9], [4.22, 9.78, 26.42], [1.34, 6.9, 26.42], [5.56, 8.33, 27.62], [2.78, 11.11, 27.63], [4.12, 7.01, 28.79], [1.44, 9.66, 28.79], [5.55, 5.56, 30.32], [2.78, 8.34, 30.34], [1.55, 6.88, 31.81], [4.06, 9.77, 31.8], [5.52, 8.26, 32.42], [0.01, 11.08, 53.47], [2.79, 9.04, 52.11], [4.18, 10.78, 51.7], [1.4, 10.78, 51.71], [2.79, 1.4, 51.31], [0.01, 10.47, 49.94], [0.01, 2.99, 48.34], [2.79, 0.96, 47.05], [4.18, 2.67, 46.57], [1.39, 2.67, 46.57], [0.01, 9.95, 46.11], [0.01, 2.35, 44.81], [2.79, 0.54, 43.18], [0.01, 9.63, 41.89], [1.4, 0.22, 41.41], [4.17, 0.22, 41.42], [0.01, 1.94, 40.95], [2.79, 11.01, 39.65], [4.38, 9.58, 36.92], [1.2, 1.56, 36.94], [2.58, 2.76, 35.61], [5.35, 2.8, 35.68], [1.57, 9.63, 34.37], [4.01, 1.49, 34.38], [2.79, 5.52, 53.47], [0.01, 3.48, 52.11], [1.4, 5.22, 51.7], [4.18, 5.22, 51.71], [0.01, 6.96, 51.31], [2.79, 4.91, 49.94], [2.79, 8.55, 48.34], [0.01, 6.52, 47.05], [1.4, 8.23, 46.57], [4.17, 8.23, 46.57], [2.79, 4.39, 46.11], [2.79, 7.91, 44.81], [0.01, 6.1, 43.18], [2.79, 4.07, 41.89], [4.18, 5.78, 41.41], [1.39, 5.78, 41.42], [2.79, 7.5, 40.95], [0.01, 5.46, 39.65], [3.93, 4.02, 36.93], [1.64, 7.11, 36.94], [2.99, 8.35, 35.62], [0.22, 8.32, 35.67], [1.18, 4.1, 34.39], [4.39, 7.01, 34.4]], "relaxed_positions_A": [[0.0, 2.79, 7.01], [4.01, 1.35, 7.09], [1.57, 4.21, 7.09], [0.0, 5.56, 8.6], [2.78, 2.78, 8.63], [1.44, 1.43, 10.16], [4.13, 4.12, 10.15], [2.78, 5.55, 11.33], [0.0, 2.77, 11.33], [1.34, 4.22, 12.53], [4.22, 1.34, 12.53], [2.78, 2.78, 14.05], [5.56, 5.56, 14.05], [4.22, 4.22, 15.57], [1.34, 1.34, 15.57], [5.56, 2.78, 16.76], [2.78, 5.56, 16.76], [4.12, 1.44, 17.96], [1.44, 4.12, 17.96], [5.56, 5.56, 19.48], [2.78, 2.78, 19.48], [1.44, 1.44, 20.99], [4.12, 4.12, 20.99], [2.78, 5.56, 22.19], [5.56, 2.78, 22.19], [1.34, 4.22, 23.38], [4.22, 1.34, 23.38], [2.78, 2.78, 24.9], [5.56, 5.56, 24.9], [4.22, 4.22, 26.42], [1.34, 1.34, 26.42], [0.0, 2.78, 27.61], [2.78, 5.56, 27.62], [4.11, 1.46, 28.79], [1.44, 4.11, 28.8], [5.56, 0.0, 30.27], [2.78, 2.78, 30.34], [1.52, 1.32, 31.82], [4.01, 4.24, 31.84], [0.04, 2.84, 32.26], [0.0, 8.34, 7.01], [4.01, 6.9, 7.09], [1.57, 9.77, 7.09], [0.0, 11.12, 8.6], [2.78, 8.34, 8.63], [1.44, 6.99, 10.16], [4.13, 9.68, 10.15], [2.78, 11.11, 11.33], [0.0, 8.33, 11.33], [1.34, 9.78, 12.53], [4.22, 6.9, 12.53], [2.78, 8.34, 14.05], [5.56, 11.12, 14.05], [4.22, 9.78, 15.57], [1.34, 6.9, 15.57], [5.56, 8.34, 16.76], [2.78, 11.12, 16.76], [4.12, 7.0, 17.96], [1.44, 9.68, 17.96], [5.56, 11.12, 19.48], [2.78, 8.34, 19.48], [1.44, 7.0, 20.99], [4.12, 9.68, 20.99], [2.78, 11.12, 22.19], [5.56, 8.34, 22.19], [1.34, 9.78, 23.38], [4.22, 6.9, 23.38], [2.78, 8.34, 24.9], [5.56, 11.12, 24.9], [4.22, 9.78, 26.42], [1.34, 6.9, 26.42], [5.56, 8.34, 27.61], [2.78, 11.12, 27.62], [4.12, 7.0, 28.8], [1.45, 9.66, 28.79], [5.56, 5.56, 30.3], [2.78, 8.34, 30.34], [1.56, 6.87, 31.84], [4.04, 9.8, 31.82], [5.52, 8.27, 32.25], [0.01, 11.08, 53.56], [2.79, 9.04, 52.2], [4.18, 10.78, 51.8], [1.4, 10.79, 51.8], [2.79, 1.41, 51.41], [0.01, 10.48, 50.04], [0.01, 3.0, 48.43], [2.79, 0.96, 47.14], [4.18, 2.68, 46.67], [1.39, 2.68, 46.67], [0.01, 9.95, 46.2], [0.01, 2.35, 44.9], [2.79, 0.55, 43.28], [0.01, 9.63, 41.98], [1.4, 0.23, 41.51], [4.17, 0.23, 41.51], [0.01, 1.95, 41.04], [2.79, 11.02, 39.75], [4.39, 9.57, 36.97], [1.19, 1.57, 36.99], [2.57, 2.77, 35.66], [5.34, 2.79, 35.72], [1.59, 9.63, 34.43], [3.99, 1.49, 34.44], [2.78, 5.52, 53.56], [0.01, 3.49, 52.2], [1.4, 5.22, 51.8], [4.17, 5.23, 51.8], [0.01, 6.97, 51.41], [2.79, 4.92, 50.04], [2.79, 8.55, 48.43], [0.01, 6.52, 47.14], [1.4, 8.24, 46.67], [4.17, 8.24, 46.67], [2.79, 4.39, 46.2], [2.79, 7.91, 44.9], [0.01, 6.11, 43.28], [2.79, 4.07, 41.98], [4.18, 5.79, 41.51], [1.39, 5.79, 41.51], [2.79, 7.5, 41.04], [0.01, 5.46, 39.75], [3.93, 4.03, 36.96], [1.64, 7.1, 36.98], [3.0, 8.35, 35.66], [0.23, 8.33, 35.71], [1.16, 4.07, 34.43], [4.4, 7.04, 34.43]], "largest_force_eV_per_A": 0.022}, "notes_on_the_results": {"known_limit": "An outer plane is only partly filled on Cu₂CdSnS₄(001) (which keeps Cu of a plane of Cu₂). Such a face's bare levels may be far from a real surface's, and so may the line-up where the crystals hardly bond. The comparison with measurements didn't count these among its partly filled polar planes. Our DFT code often warns that a k-mesh, which is shifted off Γ, lacks the crystal's symmetry. For 107 bulk crystals with that warning, the HSE06 gaps were within 0.1 eV of VASP's. Its effect on the slabs is untested. ", "warnings": ["The interface has rearranged, moving an atom of Se in SiSe₂ by 2.1 Å. The work includes that, and another search could end elsewhere."]}, "run_times": ["structure search with the learned potential PET-MAD and D3 (128 atoms): 232 s on 16 vCPUs (AMD EPYC).", "r²SCAN+rVV10 potentials and edges of a bulk crystal in our DFT code, 2 runs (6 to 8 atoms): 5 to 6 s each on 16 vCPUs (AMD EPYC).", "HSE06 band edges of a bulk crystal in our DFT code, 2 runs (6 to 8 atoms): 10 to 11 s each on 16 vCPUs (AMD EPYC).", "r²SCAN+rVV10 relaxation of a slab in our DFT code, 3 runs (48 to 128 atoms): 45 to 621 s each on 16 vCPUs (AMD EPYC, Intel Xeon).", "r²SCAN+rVV10 single point of a slab in our DFT code, 3 runs (48 to 128 atoms): 31 to 157 s each on 16 vCPUs (AMD EPYC, Intel Xeon)."]}